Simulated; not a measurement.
{"formula": "La5Si3P", "space_group": "P6_3/mcm", "property": "Bader charges", "method": {"name": "r²SCAN, with Bader's analysis of the density", "program": "our DFT code", "known_error": "In our tests on over 100 crystals, our DFT code's and VASP's mean charges of an element differed by 0.01 e in the median, and by about 0.3 e at most, in perchlorates, where our DFT code's match a calculation with all the electrons."}, "notes": ["Sites are numbered by element in the order of the structure's list, and are given only where an element's atoms differ by 0.05 e or more.", "A Bader charge is not an oxidation state: in a salt it's usually smaller, and in an alloy it also counts how the atoms share the space.", "Our own script averages the atoms' charges, and gives any maximum of the density on a bond between two like atoms of a non-metal or metalloid to those atoms.", "Electrons between the atoms, as in an electride, count as an atom's unless the density has a maximum there."], "caution": "The crystal's structure or ground state is in some doubt; see the notes after the results.", "structure": {"cell": {"a": 9.097, "c": 7.276}, "sites": [["La", "4d", "1/3", "2/3", 0], ["La", "6g", 0.2464, 0, 0.25], ["Si", "6g", 0.5966, 0, 0.25], ["P", "2b", 0, 0, 0]], "relaxed_in": "r²SCAN", "starting_structure": "a guess, made by putting other elements into another crystal's structure, and relaxing or resizing it with learned potentials"}, "values": {"mean_charges_e": {"La": 1.45, "Si": -1.87, "P": -1.64}, "charges_of_unlike_sites_e": {"La1": 1.37, "La2": 1.51}, "mean_basin_volumes_Å3": {"La": 24.6, "Si": 37.1, "P": 26.8}}, "ground_state": {"method": "r²SCAN", "program": "our DFT code", "energy_above_hull_meV_per_atom": 98, "magnetic_order": "none"}, "notes_on_the_results": {"notes": ["The remaining notes are on the crystal's structure and ground state.", "The ground state's bands, in r²SCAN, touch or overlap only slightly, and that functional can close a real gap."]}, "run_times": {"this_property": ["Our DFT code, r²SCAN single point with Bader charges (18 atoms, 252 k-points): 13 s on 16 vCPUs (AMD EPYC)."]}}